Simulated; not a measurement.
{"formula": "AcTeBr", "space_group": "Pnma", "property": "Bader charges", "method": {"name": "r²SCAN+rVV10, with Bader's analysis of the density", "program": "our DFT code", "known_error": "In our tests on over 100 crystals, our DFT code's and VASP's mean charges of an element differed by 0.01 e in the median, and by about 0.3 e at most, in perchlorates, where our DFT code's match a calculation with all the electrons."}, "notes": ["A Bader charge is not an oxidation state: in a salt it's usually smaller, and in an alloy it also counts how the atoms share the space.", "Our own script averages the atoms' charges, and gives any maximum of the density on a bond between two like atoms of a non-metal or metalloid to those atoms.", "The values leave out spin–orbit coupling.", "The remaining notes are on the crystal's structure and ground state.", "The gap in r²SCAN+rVV10 is typically 20 to 30% too narrow, by our tests.", "With spin–orbit coupling a gap in r²SCAN+rVV10 is usually too narrow, so it needn't be nearer the real one than the gap without."], "structure": {"cell": {"a": 8.339, "b": 4.742, "c": 9.95}, "sites": [["Ac", "4c", 0.2483, 0.25, 0.1333], ["Te", "4c", 0.0422, 0.25, 0.8289], ["Br", "4c", 0.1346, 0.25, 0.4405]], "relaxed_in": "r²SCAN+rVV10", "starting_structure": "a guess, made by putting other elements into another crystal's structure, and relaxing or resizing it with learned potentials"}, "values": {"mean_charges_e": {"Ac": 2.02, "Te": -1.24, "Br": -0.78}, "mean_basin_volumes_Å3": {"Ac": 25.4, "Te": 42.9, "Br": 30.1}}, "ground_state": {"method": "r²SCAN+rVV10", "program": "our DFT code", "energy_above_hull_meV_per_atom": 0, "magnetic_order": "none"}, "run_times": {"this_property": ["Our DFT code, r²SCAN+rVV10 single point with Bader charges (12 atoms, 108 k-points): 68 s on 4 vCPUs (Intel Xeon)."]}}